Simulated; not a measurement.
{"reaction": "Ru(cymene)(chd) + H → Ru(cyclo[C(CH(CH3)2)CHCHC(CH2)CHCH])(chd) + H2", "what": "Abstraction in the gas: H takes H from C.", "abbreviations": {"cymene": "p-cymene, C10H14", "chd": "1,3-cyclohexadiene, C6H8"}, "about": "One reaction of two uncharged molecules in the gas. The first is a precursor for atomic layer or chemical vapour deposition, a fragment of one or the product of its earlier exchanges, and the other a co-reactant, etchant, by-product or radical that it may meet. Such reactions run where doses overlap, and are only analogues of those on a surface. The reaction was listed by rule, so the same pair may react faster in another way, and its molecules may never have been made. Each is taken as a monomer, though some, such as BH3 and many of Al's, dimerise. Formulas show which atoms are joined, and no multiple bonds.", "method": {"program": "PySCF 2.15.1, in Gaussian basis sets with density fitting. Elements beyond Kr have scalar-relativistic core potentials, and lighter ones no relativity.", "search": "The learned potential OrbMol-v2 searched each molecule's shapes, conformers and spins. It sought the path from random guesses with the bonds half made, and by drawing the free molecules together, and followed each saddle down on both sides. Isomers of one complex are taken to interconvert freely.", "structures": "The lowest few forms of each molecule and the lowest path's saddles were relaxed in ωB97X-D3(BJ), in def2-TZVP with def2-SVP on C and H. So were that path's intermediates, and the reactants' complex and the deepest one where the potential binds them by over 34 kJ/mol, in one whole spin. That functional also gave the harmonic vibrations (by finite differences), the dipoles, the Mayer bond orders and the Hirshfeld charges, whose free atoms are spherical, spin-restricted Hartree–Fock ones.", "energies": "Single points on those structures in def2-TZVPD, with no counterpoise correction. ωB97M-V is the main method, and each molecule has the spin that is lowest in it. Open shells are unrestricted, and so is a singlet saddle, pair's complex or molecule with a partly filled d shell, where ωB97X-D3(BJ) finds that lower. Those states were tested for stability only in that functional, from which the others start. The d⁰ molecules of Cr, Ru and Os were tested too, unless a doubt says otherwise, but are taken as open shells only where all four functionals prefer that by 8 kJ/mol or more, since exact exchange favours it. Other singlet molecules are restricted and untested. r²SCAN has no exact exchange, and usually puts barriers too low. Spin–orbit coupling is left out, but for the levels of free O, OH and halogen atoms, which are from separate first-order PBE0 runs in our DFT code.", "thermal_terms": "Ideal gases at 1 bar, of rigid rotors with unscaled harmonic vibrations, each in one conformer. The entropy of modes under about 100 cm⁻¹ is damped by Grimme's formula. All the methods share these terms.", "rates": "Transition-state theory from the free reactants over each saddle, with Eckart's tunnelling. That is in series with their meeting, as hard spheres 5 Å across, and with the products' parting, by detailed balance with such a meeting (or for a single product, with its falling apart at kT/h). They're forward rates, in the limit of high pressure, with any complex in a steady state. An error of 10 kJ/mol changes one eightfold at 300 °C. The shared entropies' error can be tenfold too, and isn't in the spread."}, "known_errors": ["Against measurements on small molecules, ωB97M-V missed three of our five marks. Its reaction enthalpies are off by 7 kJ/mol on average (8%) in 27 cases with no transition metal, which passed, and by 20 (24%) in 14 with one, which missed. Its 16 rates of abstraction are off threefold on average, which passed. Its 12 other rates are off twentyfold, and their changes between like cases by 106%, which missed. The worst are its only two of transition metals: Ti(NMe2)4 with NH3 is ten million times too slow, for no known reason, and Fe(CO)4 with H2, which changes spin, 20,000 times too fast. Its 20 activation energies are off by 7 kJ/mol (42%), which missed. In that order CCSD(T), which lacks that Ti case, is off by 6%, 16%, elevenfold, eightfold and 21%. Four more cases have no calculated rate. Nearly all the rates are of silanes and germanes, and none is of Mo, W, Ru, Rh or Ir, nor of an exchange between centres, a silylation, an addition to an oxo or a transfer of O.", "In 47 random cases with a rate, most of them small, a separate search from other random starts gave one over ten times higher in 1 (2%), by 300,000 times, and over ten times lower in 2.", "DFT refines only the potential's lowest saddle for a stage, unless that fails. "], "molecules": {"Ru(cymene)(chd)": {"spin": "singlet", "reacting_bonds": ["C–H 1.10 Å, order 0.96"], "charges_e": ["Ru +0.32", "C -0.11"], "dipole_D": 2.34, "symmetry_number": 1}, "H": {"spin": "doublet", "dipole_D": 0.0, "symmetry_number": 1}, "Ru(cyclo[C(CH(CH3)2)CHCHC(CH2)CHCH])(chd)": {"spin": "doublet", "charges_e": ["Ru +0.33"], "dipole_D": 2.1, "symmetry_number": 1}, "H2": {"spin": "singlet", "reacting_bonds": ["H–H 0.76 Å, order 1.00"], "dipole_D": 0.0, "symmetry_number": 2}}, "reaction_enthalpy_at_298_K_kJ_mol": {"ωB97M-V": -46.3, "PW6B95-D3(BJ)": -58.2, "PBE0-D3(BJ)": -48.1, "r²SCAN-D4": -70.4, "range": "24.1 kJ/mol, 43% of their mean size", "signs": "agree"}, "of_which_zero_point_kJ_mol": -9.5, "reaction_entropy_at_298_K_J_mol_K": 18.1, "ωB97M-V_reaction_free_energy_at_1_bar_kJ_mol": {"100 °C": -53.1, "200 °C": -55.1, "300 °C": -57.2, "400 °C": -59.4}, "paths": [{"whole_spin": "doublet", "tries": 224, "path": "The lowest found. A lower one may exist.", "stages": [{"saddle_between": "the reactants' complex and the products' complex, by descents on the potential, whose saddle is like this one", "imaginary_mode_cm-1": "1512i", "enthalpy_over_the_free_reactants_at_298_K_kJ_mol": {"ωB97M-V": 27.0, "PW6B95-D3(BJ)": 13.6, "PBE0-D3(BJ)": 9.8, "r²SCAN-D4": -9.6, "range": "36.6 kJ/mol, 244% of their mean size", "signs": "differ"}, "of_which_zero_point_kJ_mol": -6.8, "entropy_at_298_K_J_mol_K": -96.5, "parting": ["C–H 1.31 Å, order 0.53"], "forming": ["H–H 0.98 Å, order 0.46"], "charge_on_the_first_reactants_atoms_e": 0.04, "spin_on_them": 0.54, "structure_Å": "Ru 0.00 0.00 0.00; C 0.54 -0.83 -3.19; H -0.41 -1.30 -3.44; H 0.89 -0.25 -4.32; H 1.34 -1.57 -3.04; C 0.46 0.21 -2.14; C 1.61 0.57 -1.35; H 2.54 0.03 -1.51; C 1.55 1.56 -0.35; H 2.44 1.78 0.24; C 0.31 2.19 -0.03; C 0.19 3.23 1.07; H -0.88 3.28 1.33; C 0.96 2.85 2.34; H 0.75 3.57 3.14; H 2.05 2.85 2.17; H 0.67 1.85 2.69; C 0.62 4.60 0.54; H 0.03 4.89 -0.35; H 1.68 4.59 0.25; H 0.48 5.38 1.31; C -0.83 1.86 -0.83; H -1.80 2.32 -0.59; C -0.75 0.90 -1.86; H -1.66 0.61 -2.40; C 0.39 -1.04 1.81; H 1.09 -0.65 2.55; C -0.98 -0.62 1.77; H -1.39 0.10 2.48; C -1.70 -1.12 0.63; H -2.69 -0.68 0.46; C -1.58 -2.59 0.24; H -2.01 -2.73 -0.77; H -2.20 -3.21 0.91; C -0.11 -3.03 0.26; H 0.04 -3.89 0.94; H 0.21 -3.37 -0.73; C 0.77 -1.87 0.70; H 1.85 -2.05 0.59; H 1.15 0.17 -5.17"}]}], "rates": {"°C": [100, 200, 300, 400], "log10_rate_constant_cm3_per_molecule_and_s": {"ωB97M-V": [-14.6, -13.9, -13.4, -13.0], "PW6B95-D3(BJ)": [-12.8, -12.5, -12.2, -12.0], "PBE0-D3(BJ)": [-12.3, -12.1, -11.8, -11.7], "r²SCAN-D4": [-10.1, -10.3, -10.3, -10.4], "range": [4.5, 3.6, 3.1, 2.6]}, "ωB97M-V_log10_chance_per_collision": [-5.9, -5.3, -4.8, -4.5], "ωB97M-V_limited_at_300_°C_by": "a saddle", "ωB97M-V_tunnelling_factor_at_the_highest_saddle": [4.7, 2.6, 1.9, 1.6]}, "run_times": ["search over shapes, conformers and spins, with the learned potential OrbMol-v2, 2 runs (38 to 39 atoms): 151 to 340 s each on 16 vCPUs (AMD EPYC, Intel Xeon).", "ωB97X-D3(BJ) relaxations and vibrations, and single points in four functionals, in PySCF, 2 runs (38 to 39 atoms): 14,735 to 17,832 s each on 16 vCPUs (AMD EPYC, Intel Xeon).", "ωB97X-D3(BJ) relaxations and vibrations, and single points in four functionals, in PySCF, 2 runs (1 to 2 atoms): 3 to 8 s each on 4 vCPUs (AMD EPYC).", "search over shapes, conformers and spins, with the learned potential OrbMol-v2 (2 atoms): 12 s on 4 vCPUs (Intel Xeon).", "search for a reaction's path, with the learned potential OrbMol-v2, 2 runs (40 atoms): 1,601 to 1,930 s each on 16 vCPUs (AMD EPYC).", "ωB97X-D3(BJ) saddle search and vibrations, and single points in four functionals, in PySCF (40 atoms): 14,268 s on 16 vCPUs (Intel Xeon).", "ωB97X-D3(BJ) relaxation of a complex, its vibrations, and single points in four functionals, in PySCF (40 atoms): 27,512 s on 16 vCPUs (AMD EPYC)."]}